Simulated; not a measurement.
{"formula": "Ba4CaB3N6", "space_group": "Im-3m", "property": "Bader charges", "method": {"name": "r²SCAN, with Bader's analysis of the density", "program": "our DFT code", "known_error": "In our tests on over 100 crystals, our DFT code's and VASP's mean charges of an element differed by 0.01 e in the median, and by about 0.3 e at most, in perchlorates, where our DFT code's match a calculation with all the electrons."}, "notes": ["A Bader charge is not an oxidation state: in a salt it's usually smaller, and in an alloy it also counts how the atoms share the space.", "Our own script averages the atoms' charges, and gives any maximum of the density on a bond between two like atoms of a non-metal or metalloid to those atoms.", "Electrons between the atoms, as in an electride, count as an atom's unless the density has a maximum there."], "structure": {"cell": {"a": 7.899}, "sites": [["Ba", "8c", 0.25, 0.25, 0.25], ["Ca", "2a", 0, 0, 0], ["B", "6b", 0, 0.5, 0.5], ["N", "12e", 0.3281, 0, 0]], "relaxed_in": "r²SCAN", "starting_structure": "a guess, made by putting other elements into another crystal's structure, and relaxing or resizing it with learned potentials"}, "values": {"mean_charges_e": {"Ba": 1.37, "Ca": 1.52, "B": 2.06, "N": -2.2}, "mean_basin_volumes_Å3": {"Ba": 25.3, "Ca": 12.4, "B": 4.1, "N": 20.1}}, "ground_state": {"method": "r²SCAN", "program": "our DFT code", "energy_above_hull_meV_per_atom": 49, "magnetic_order": "none"}, "notes_on_the_results": {"notes": ["The remaining notes are on the crystal's structure and ground state.", "The ground state's Fermi level lies about 0.3 eV above a gap of about 2.9 eV, with 1 electron between them for every 14 atoms."]}, "run_times": {"this_property": ["Our DFT code, r²SCAN single point with Bader charges (14 atoms, 8×8×8 k-mesh): 19 s on 4 vCPUs (AMD EPYC)."]}}